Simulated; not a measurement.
{"series": "Ordered monolayers: R = undecyl; bare Ir(111); 5.24 molecules per nm²", "what_changes": "the head", "about": "These values are gathered from the members' own records, and the series may have further members that aren't given here. A pair of members is compared in the methods that have both. The methods disagree on it if two put it in opposite orders, each by more than any stated margin, and it's otherwise too close to tell if one is within that margin. Signs are counted likewise. A percentage is null where the mean size is within the margin. Agreement between methods doesn't show that they're right.", "quantities": [{"quantity": "the energy of the equation, per molecule, in eV"}, {"quantity": "the change of work function, in eV", "methods_and_checks": ["Plane-wave PAW DFT in VASP 6.6.1, at 0 K with no vibrations. rev-vdW-DF2 relaxed the structures, and r²SCAN+rVV10, optB88-vdW and BEEF-vdW are single points on those. These calculations missed our marks against measured monolayers, as their changes of work function are off by 69 to 87%, mostly too negative, and their energies are unchecked. A second, harder search of 55 random layers found a packing over 0.1 eV lower for 3 of them, by up to 0.3 eV (16%). It moved their changes of work function, which depend strongly on the packing, by about 0.14 eV (12%) on average, and by up to 1.6 eV."], "members": [{"member": "R–COOH → RCOO* + ½ H₂", "rev-vdW-DF2": -2.31, "r²SCAN+rVV10": -2.3, "optB88-vdW": -2.25, "BEEF-vdW": -2.11}, {"member": "R–PO(OH)₂ → RPO₃H* + ½ H₂", "rev-vdW-DF2": -2.66, "r²SCAN+rVV10": -2.62, "optB88-vdW": -2.6, "BEEF-vdW": -2.46}, {"member": "R–SH → RS* + ½ H₂", "rev-vdW-DF2": -2.38, "r²SCAN+rVV10": -2.37, "optB88-vdW": -2.34, "BEEF-vdW": -2.2}], "agreement": {"margin": 0.3, "all methods": {"on_each_member's_sign": {"agree": 3, "disagree": 0}, "on_each_pair's_order": {"agree": 1, "disagree": 0, "too_close_to_tell": 2}}, "r²SCAN+rVV10 against rev-vdW-DF2": {"on_each_member's_sign": {"agree": 3, "disagree": 0}, "on_each_pair's_order": {"agree": 1, "disagree": 0, "too_close_to_tell": 2}, "mean_difference": 0.02, "mean_absolute_difference_as_percent_of_the_mean_size": 0.8, "mean_absolute_difference_in_changes_between_members_as_percent_of_their_mean_size": null}, "optB88-vdW against rev-vdW-DF2": {"on_each_member's_sign": {"agree": 3, "disagree": 0}, "on_each_pair's_order": {"agree": 1, "disagree": 0, "too_close_to_tell": 2}, "mean_difference": 0.0533, "mean_absolute_difference_as_percent_of_the_mean_size": 2.2, "mean_absolute_difference_in_changes_between_members_as_percent_of_their_mean_size": null}, "BEEF-vdW against rev-vdW-DF2": {"on_each_member's_sign": {"agree": 3, "disagree": 0}, "on_each_pair's_order": {"agree": 1, "disagree": 0, "too_close_to_tell": 2}, "mean_difference": 0.193, "mean_absolute_difference_as_percent_of_the_mean_size": 7.9, "mean_absolute_difference_in_changes_between_members_as_percent_of_their_mean_size": null}}}]}